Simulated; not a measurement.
{"material": "P4₂/mnm GeO₂(101) on I-42d AgGaS₂(101)", "family": "junctions of semiconductors and insulators", "design": {"substrate": "AgGaS2", "film": "GeO2", "fit": 1}, "method": "One abrupt interface between two stoichiometric slabs in vacuum, at 0 K, with the film strained to the substrate. Indices are on the axes of each space group's standard setting. Each crystal was relaxed beforehand in r²SCAN+rVV10 in VASP. The learned potential PET-MAD ranked its faces and endings, and with D3 chose the arrangement, and but for magnetic metals and some other magnets set the film's thinning and inner displacements and each slab's far face, which DFT holds as they are. r²SCAN+rVV10 in our DFT code (PAW, 480 eV, dipole correction) relaxed up to 6 Å on each side of the interface, and the same atoms of each slab alone, for up to three pairs of endings. The values are those of the pair with the highest work of separation less the cost of its two cuts, which is the potential's less what the bare slabs gain in DFT. Band edges are those of the unstrained bulk crystals in HSE06, plus any spin–orbit shift from r²SCAN in VASP, lined up by the atoms' potentials in each slab's middle, and followed to the interface along any field there.", "check_against_measurements": {"summary": "The valence offsets were compared with published measurements on 103 pairs, whatever face was measured, and the conduction offsets on 40, many of them derived from measured gaps. They were 0.91 and 0.93 eV off (root mean square). Half of the valence offsets were within 0.38 eV, but 19 missed by over 1 eV, and the worst by 3.9 eV. Sorted afterwards, those with a face that is said to be made neutral by a partly filled plane, or with a warning of a field, did no better than predicting no change, and those with a gap of over 6 eV were about 1.2 eV off. The work and the dipole are unchecked. About a fifth of the library was added after this comparison: most of its magnets, ordered alloys and semimetals, every crystal of over 24 atoms, and those with Pr, Nd or a noble gas.", "properties": {"valence offset": {"bar": "missed, with a mean error in a change of 0.92 eV, against a bar of 0.35 and 1.76 for predicting no change", "least_change_taken_as_resolved": "0.95 eV"}, "conduction offset": {"bar": "missed, with a mean error in a change of 0.70 eV, against a bar of 0.35 and 1.42 for predicting no change", "least_change_taken_as_resolved": "0.95 eV"}}}, "known_limit": "Our DFT code often warns that a k-mesh, which is shifted off Γ, lacks the crystal's symmetry. For 107 bulk crystals with that warning, the HSE06 gaps were within 0.1 eV of VASP's. Its effect on the slabs is untested.", "warnings": ["Nothing tests how far the two crystals would react in time, or whether this interface could be grown. Other faces, endings or oxygen contents can give very different values."], "caution": "Some of these results are doubtful; see the notes after them.", "substrate": {"formula": "AgGaS2", "space_group": "I-42d", "lattice_lengths_A": [5.735, 5.735, 10.313], "face": "(101)", "cells_in_the_ending": 1, "outer_planes_before_relaxing": "S, Ga at 0.4 Å, S at 1.1 Å, Ga at 1.7 Å", "on_the_relaxed_bare_face": "each element's outermost atom lies at a depth of 0.0 Å for S, 1.0 Å for Ga and 2.8 Å for Ag", "hse06_gap_eV": 2.27, "r2scan_rvv10_gap_without_spin_orbit_coupling_eV": 1.56, "spin_orbit_coupling_included": true, "bare_ionisation_energy_eV": 6.58, "bare_electron_affinity_eV": 4.31}, "film": {"formula": "GeO2", "space_group": "P4_2/mnm", "lattice_lengths_A": [4.4, 4.4, 2.875], "face": "(101)", "cells_in_the_ending": 1, "outer_planes_before_relaxing": "O₂, Ge₂ at 0.7 Å, O₂ at 1.5 Å, O₂ at 2.4 Å", "on_the_relaxed_bare_face": "each element's outermost atom lies at a depth of 0.0 Å for O and 0.8 Å for Ge", "note": "The lattice lengths are the unstrained crystal's, and the bare levels the strained film's.", "hse06_gap_eV": 3.75, "r2scan_rvv10_gap_without_spin_orbit_coupling_eV": 2.51, "spin_orbit_coupling_included": true, "bare_ionisation_energy_eV": 8.72, "bare_electron_affinity_eV": 4.97}, "fit": "3 cells of GeO₂(101) on 2 of AgGaS₂(101), with [11-1] along [11-1], in 67.7 Å² and 224 atoms; the film is strained by +1.9% and −4.3% in the plane and +1.0% along its normal", "values": {"valence_offset_eV": -2.64, "conduction_offset_eV": -1.16, "work_of_separation_J_per_m2": 0.59, "shortest_distance_across_A": 1.94, "interface_dipole_eV": -0.5, "alignment": "staggered (type II), with the lower conduction edge in GeO₂ and the higher valence edge in AgGaS₂"}, "standard_errors": {}, "definitions": {"valence_offset_eV": "The film's valence edge less the substrate's.", "conduction_offset_eV": "The film's conduction edge less the substrate's.", "work_of_separation_J_per_m2": "The energy to part the interface into two relaxed slabs, with the film still strained.", "shortest_distance_across_A": "The shortest distance between an atom of the substrate and one of the film.", "interface_dipole_eV": "How far joining raises the film's levels against the substrate's, from where a common vacuum level puts them."}, "search": ["the learned potential PET-MAD, with D3's dispersion, relaxed 32 placings of 2 pairs of endings, and has a work of separation of 0.58 J/m² for this one", "AgGaS₂ ends, before relaxing and in one cell of its face, in S, Ga at 0.4 Å, S at 1.1 Å, Ga at 1.7 Å", "GeO₂ ends, before relaxing and in one cell of its face, in O₂, Ge₂ at 0.7 Å, O₂ at 1.5 Å, O₂ at 2.4 Å"], "other_endings": ["in the same DFT with AgGaS₂ ending in Ag, S at 0.6 Å, Ag at 1.3 Å, S at 2.1 Å, which ranks 0.18 J/m² behind: valence offset −1.90 eV, conduction offset −0.42 eV, dipole +0.61 eV and work of separation 0.42 J/m², with a bare ionisation energy of 6.22 eV for AgGaS₂ and O–Ag nearest across (its joined cell's furthest atom, of Ag, moved 1.23 Å; less sure, for a rearranged joined cell)"], "bonding": "shortest distance across 1.94 Å (O–Ga, the film's atom first); contacts within 1.17 times their covalent radii and 0.7 Å of both atoms' shortest: O–Ga 4.4 per nm² at 1.94–2.11 Å, Ge–S 3.0 per nm² at 2.34 Å", "structure": {"cell_A": [[-2.867, 5.9, 0.0], [-8.602, -5.9, 0.0], [0.0, 0.0, 57.6]], "symbols": "Ag S Ag S Ga S Ga S Ag S Ag S Ga S Ga S Ag S Ag S Ga S Ga S Ag S Ag S Ga S Ga S Ag S Ag S Ga S Ga S Ag S Ag S Ga S Ga S Ag S Ag S Ga S Ga S Ag S Ag S Ga S Ga S Ag S Ag S Ga S Ga S Ag S Ag S Ga S Ga S O O Ge Ge O O O O Ge Ge O O O O Ge Ge O O O O Ge Ge O O O O Ge Ge O O O O Ge Ge O O O O Ge Ge O O O O Ge Ge O O O O Ge Ge O O O O Ge Ge O O O O Ge Ge O O O O Ge Ge O O O O Ge Ge O O O O Ge Ge O O O O Ge Ge O O O O Ge Ge O O O O Ge Ge O O O O Ge Ge O O O O Ge Ge O O O O Ge Ge O O O O Ge Ge O O O O Ge Ge O O O O Ge Ge O O O O Ge Ge O O", "substrate_atoms": 80, "positions_from_the_learned_potential_A": [[-3.05, 4.28, 7.41], [-7.73, -0.21, 6.95], [-8.88, -4.79, 8.2], [-9.92, -2.53, 8.73], [-8.52, -0.69, 8.99], [-4.06, 1.09, 9.72], [-2.87, 2.94, 10.37], [-7.18, -1.25, 10.79], [-8.58, -5.24, 11.59], [-1.65, 2.48, 12.24], [-8.6, -1.6, 12.86], [-4.3, 0.33, 13.68], [-2.87, 2.05, 14.12], [-6.95, -2.03, 14.74], [-2.87, 5.69, 15.37], [-1.43, 1.51, 15.81], [-8.6, -2.46, 16.62], [-10.25, -0.64, 17.25], [-2.87, 1.19, 17.87], [-7.17, -2.78, 18.69], [-2.87, 4.83, 19.13], [-1.22, 0.76, 19.75], [-8.6, -3.32, 20.38], [-10.04, -1.6, 20.82], [-2.87, 0.33, 21.63], [-4.52, 2.15, 22.26], [-2.87, 3.97, 22.89], [-1.43, 0.0, 23.7], [-8.6, -4.18, 24.14], [-9.82, -2.36, 24.77], [-8.6, -0.53, 25.39], [-4.3, 1.23, 25.79], [-3.08, 3.37, 26.58], [-7.14, -1.04, 27.12], [-8.82, -5.3, 27.58], [-1.5, 2.71, 28.46], [-8.55, -1.61, 28.79], [-4.2, 0.97, 29.89], [-2.87, 2.86, 30.31], [-7.42, -2.36, 30.64], [-5.92, -1.62, 7.41], [-2.0, -0.21, 6.95], [-6.02, 1.11, 8.2], [-4.19, -2.53, 8.73], [-2.79, -0.69, 8.99], [-9.79, 1.09, 9.72], [-5.74, -2.96, 10.37], [-4.31, 4.65, 10.79], [-5.72, 0.66, 11.59], [-7.39, 2.48, 12.24], [-2.87, -1.6, 12.86], [-10.04, 0.33, 13.68], [-5.73, -3.85, 14.12], [-4.08, 3.87, 14.74], [-5.73, -0.21, 15.37], [-7.17, 1.51, 15.81], [-5.73, 3.44, 16.62], [-4.52, -0.64, 17.25], [-8.6, 1.19, 17.87], [-4.3, 3.12, 18.69], [-5.73, -1.07, 19.13], [-6.95, 0.76, 19.75], [-5.73, 2.58, 20.38], [-4.3, -1.6, 20.82], [-8.6, 0.33, 21.63], [-7.39, -3.75, 22.26], [-5.73, -1.93, 22.89], [-7.17, 0.0, 23.7], [-5.73, 1.72, 24.14], [-4.08, -2.36, 24.77], [-2.87, -0.53, 25.39], [-7.1, -4.65, 25.81], [-5.31, -2.91, 26.93], [-2.03, -1.05, 27.37], [-5.83, 1.08, 27.87], [-7.14, 2.92, 29.24], [-3.25, -1.05, 30.01], [-9.72, 0.23, 29.19], [-8.79, 1.78, 30.41], [-3.87, 5.09, 30.45], [-8.29, -1.42, 50.62], [-2.41, 4.81, 50.65], [-3.92, 4.93, 49.72], [-9.54, -0.52, 49.83], [-7.33, -4.84, 49.14], [-7.49, 0.62, 49.05], [-9.61, -0.98, 48.06], [-0.69, -0.4, 48.02], [-9.18, -2.62, 47.35], [-10.57, 0.4, 47.36], [-8.74, -4.22, 46.59], [-9.0, 1.13, 46.62], [-11.02, -0.39, 45.67], [-8.87, -1.83, 45.66], [-2.01, 3.87, 44.93], [-7.27, -1.05, 44.93], [-8.29, 0.27, 44.18], [-7.57, -4.19, 44.19], [-7.68, -1.78, 43.24], [-10.3, -1.26, 43.23], [-3.44, 4.45, 42.5], [-8.7, -0.46, 42.49], [-9.72, 0.86, 41.75], [-7.09, 0.34, 41.76], [-9.11, -1.2, 40.81], [-3.13, 5.23, 40.8], [-8.69, -2.82, 40.06], [-10.13, 0.13, 40.06], [-8.28, -4.45, 39.32], [-8.52, 0.92, 39.33], [-10.54, -0.61, 38.38], [-8.38, -2.05, 38.37], [-10.12, -2.24, 37.63], [-8.69, -5.19, 37.63], [-7.82, 0.05, 36.89], [-7.1, -4.4, 36.86], [-0.5, -0.06, 35.92], [-9.84, -1.49, 35.9], [-3.01, 4.21, 35.2], [-8.28, -0.73, 35.23], [-9.25, 0.63, 34.48], [-8.56, -3.84, 34.37], [-8.71, -1.43, 33.36], [-2.7, 4.92, 33.46], [-4.5, 4.63, 32.67], [-9.77, -0.03, 32.89], [-7.83, -4.8, 31.95], [-8.13, 0.82, 31.98], [-6.38, 2.51, 50.62], [-6.24, -3.05, 50.65], [-7.74, -2.94, 49.72], [-4.76, -2.49, 49.83], [-5.42, -0.91, 49.14], [-2.71, -1.35, 49.05], [-4.83, -2.94, 48.06], [-7.38, -2.37, 48.02], [-7.26, 1.31, 47.35], [-5.8, -1.57, 47.36], [-6.82, -0.28, 46.59], [-4.22, -0.84, 46.62], [-6.24, -2.36, 45.67], [-6.96, 2.1, 45.66], [-8.7, 1.9, 44.93], [-5.36, 2.88, 44.93], [-3.51, -1.7, 44.18], [-5.66, -0.25, 44.19], [-5.77, 2.15, 43.24], [-5.52, -3.23, 43.23], [-7.26, -3.41, 42.5], [-3.92, -2.43, 42.49], [-4.94, -1.11, 41.75], [-5.18, 4.27, 41.76], [-7.2, 2.74, 40.81], [-6.95, -2.64, 40.8], [-6.78, 1.11, 40.06], [-5.35, -1.84, 40.06], [-6.37, -0.52, 39.32], [-3.74, -1.04, 39.33], [-5.76, -2.57, 38.38], [-6.47, 1.88, 38.37], [-8.21, 1.7, 37.63], [-6.78, -1.25, 37.63], [-3.01, -1.9, 36.86], [-5.19, -0.48, 36.91], [-7.23, -2.02, 35.94], [-5.05, -3.45, 35.91], [-6.8, -3.61, 35.16], [-6.32, 3.2, 35.21], [-4.45, -1.33, 34.53], [-6.69, 0.06, 34.54], [-6.77, 2.5, 33.47], [-6.48, -2.84, 33.45], [-8.45, -3.18, 32.57], [-4.97, -1.87, 32.9], [-5.86, -0.6, 32.03], [-3.41, -1.41, 31.98], [-1.6, 0.54, 50.62], [-4.32, 0.88, 50.65], [-5.83, 1.0, 49.72], [-2.85, 1.44, 49.83], [-3.5, 3.02, 49.14], [-9.4, -3.32, 49.05], [-2.92, 0.99, 48.06], [-5.47, 1.57, 48.02], [-2.49, -0.65, 47.35], [-3.88, 2.37, 47.36], [-4.91, 3.65, 46.59], [-2.31, 3.1, 46.62], [-4.33, 1.57, 45.67], [-2.18, 0.14, 45.66], [-3.92, -0.07, 44.93], [-0.58, 0.92, 44.93], [-1.6, 2.24, 44.18], [-3.75, 3.68, 44.19], [-0.99, 0.18, 43.24], [-3.61, 0.71, 43.23], [-5.35, 0.52, 42.5], [-2.01, 1.5, 42.49], [-3.03, 2.83, 41.75], [-9.0, -3.6, 41.76], [-2.42, 0.77, 40.81], [-5.04, 1.3, 40.8], [-2.0, -0.86, 40.06], [-3.44, 2.09, 40.06], [-4.46, 3.42, 39.32], [-1.83, 2.89, 39.33], [-3.85, 1.36, 38.38], [-1.69, -0.08, 38.37], [-3.43, -0.27, 37.63], [-4.87, 2.68, 37.63], [-1.09, 2.03, 36.85], [-3.27, 3.46, 36.89], [-5.31, 1.91, 35.98], [-3.12, 0.49, 35.95], [-4.88, 0.3, 35.27], [-1.51, 1.24, 35.2], [-2.53, 2.57, 34.5], [-4.73, 3.96, 34.43], [-2.01, 0.44, 33.47], [-4.63, 1.04, 33.61], [-6.52, 0.78, 32.89], [-3.08, 1.81, 32.96], [-4.09, 2.9, 32.02], [-1.63, 2.53, 31.9]], "relaxed_positions_A": [[-3.05, 4.28, 7.41], [-7.73, -0.21, 6.95], [-8.88, -4.79, 8.2], [-9.92, -2.53, 8.73], [-8.52, -0.69, 8.99], [-4.06, 1.09, 9.72], [-2.87, 2.94, 10.37], [-7.18, -1.25, 10.79], [-8.58, -5.24, 11.59], [-1.65, 2.48, 12.24], [-8.6, -1.6, 12.86], [-4.3, 0.33, 13.68], [-2.87, 2.05, 14.12], [-6.95, -2.03, 14.74], [-2.87, 5.69, 15.37], [-1.43, 1.51, 15.81], [-8.6, -2.46, 16.62], [-10.25, -0.64, 17.25], [-2.87, 1.19, 17.87], [-7.17, -2.78, 18.69], [-2.87, 4.83, 19.13], [-1.22, 0.76, 19.75], [-8.6, -3.32, 20.38], [-10.04, -1.6, 20.82], [-2.87, 0.33, 21.63], [-4.52, 2.15, 22.26], [-2.87, 3.97, 22.89], [-1.43, 0.0, 23.7], [-8.6, -4.18, 24.14], [-9.82, -2.36, 24.77], [-8.6, -0.53, 25.39], [-4.32, 1.19, 25.83], [-3.0, 3.25, 26.59], [-7.13, -1.06, 27.11], [-8.7, -5.29, 27.69], [-1.46, 2.67, 28.51], [-8.49, -1.65, 28.79], [-4.14, 0.93, 29.94], [-2.86, 2.87, 30.32], [-7.35, -2.4, 30.65], [-5.92, -1.62, 7.41], [-2.0, -0.21, 6.95], [-6.02, 1.11, 8.2], [-4.19, -2.53, 8.73], [-2.79, -0.69, 8.99], [-9.79, 1.09, 9.72], [-5.74, -2.96, 10.37], [-4.31, 4.65, 10.79], [-5.72, 0.66, 11.59], [-7.39, 2.48, 12.24], [-2.87, -1.6, 12.86], [-10.04, 0.33, 13.68], [-5.73, -3.85, 14.12], [-4.08, 3.87, 14.74], [-5.73, -0.21, 15.37], [-7.17, 1.51, 15.81], [-5.73, 3.44, 16.62], [-4.52, -0.64, 17.25], [-8.6, 1.19, 17.87], [-4.3, 3.12, 18.69], [-5.73, -1.07, 19.13], [-6.95, 0.76, 19.75], [-5.73, 2.58, 20.38], [-4.3, -1.6, 20.82], [-8.6, 0.33, 21.63], [-7.39, -3.75, 22.26], [-5.73, -1.93, 22.89], [-7.17, 0.0, 23.7], [-5.73, 1.72, 24.14], [-4.08, -2.36, 24.77], [-2.87, -0.53, 25.39], [-7.11, -4.67, 25.83], [-5.33, -3.0, 26.88], [-1.92, -1.05, 27.36], [-5.82, 1.02, 27.91], [-7.09, 2.89, 29.15], [-3.07, -1.0, 29.52], [-9.7, 0.12, 29.37], [-8.69, 1.78, 30.39], [-3.86, 5.09, 30.48], [-8.31, -1.43, 50.62], [-2.43, 4.8, 50.64], [-3.94, 4.92, 49.71], [-9.56, -0.53, 49.82], [-7.34, -4.85, 49.14], [-7.51, 0.61, 49.05], [-9.63, -0.99, 48.06], [-0.71, -0.41, 48.02], [-9.19, -2.63, 47.35], [-10.59, 0.39, 47.35], [-8.75, -4.22, 46.58], [-9.02, 1.12, 46.62], [-11.03, -0.4, 45.66], [-8.89, -1.84, 45.66], [-2.03, 3.86, 44.92], [-7.28, -1.06, 44.92], [-8.3, 0.26, 44.18], [-7.59, -4.2, 44.19], [-7.69, -1.79, 43.24], [-10.32, -1.27, 43.22], [-3.46, 4.44, 42.49], [-8.71, -0.47, 42.49], [-9.73, 0.85, 41.75], [-7.11, 0.33, 41.76], [-9.12, -1.21, 40.8], [-3.15, 5.22, 40.79], [-8.71, -2.83, 40.06], [-10.14, 0.12, 40.06], [-8.3, -4.46, 39.31], [-8.54, 0.91, 39.33], [-10.55, -0.62, 38.37], [-8.4, -2.06, 38.36], [-10.14, -2.25, 37.63], [-8.71, -5.2, 37.63], [-7.85, 0.03, 36.9], [-7.12, -4.41, 36.88], [-0.53, -0.07, 35.93], [-9.86, -1.5, 35.91], [-3.03, 4.2, 35.17], [-8.3, -0.74, 35.22], [-9.29, 0.62, 34.5], [-8.58, -3.83, 34.39], [-8.72, -1.43, 33.36], [-2.73, 4.91, 33.47], [-4.6, 4.59, 32.64], [-9.81, -0.04, 32.89], [-7.88, -4.81, 31.98], [-8.15, 0.85, 32.0], [-6.39, 2.5, 50.62], [-6.25, -3.06, 50.64], [-7.76, -2.95, 49.71], [-4.78, -2.5, 49.82], [-5.43, -0.92, 49.14], [-2.73, -1.36, 49.05], [-4.85, -2.95, 48.06], [-7.4, -2.38, 48.02], [-7.28, 1.3, 47.35], [-5.81, -1.58, 47.35], [-6.84, -0.29, 46.58], [-4.24, -0.85, 46.62], [-6.25, -2.37, 45.66], [-6.98, 2.09, 45.66], [-8.72, 1.89, 44.92], [-5.37, 2.87, 44.92], [-3.52, -1.71, 44.18], [-5.68, -0.26, 44.19], [-5.78, 2.14, 43.24], [-5.54, -3.24, 43.22], [-7.28, -3.42, 42.49], [-3.94, -2.44, 42.49], [-4.95, -1.12, 41.75], [-5.2, 4.26, 41.76], [-7.21, 2.73, 40.8], [-6.97, -2.65, 40.79], [-6.8, 1.1, 40.06], [-5.37, -1.85, 40.06], [-6.38, -0.53, 39.31], [-3.76, -1.05, 39.33], [-5.78, -2.58, 38.37], [-6.49, 1.87, 38.36], [-8.23, 1.69, 37.63], [-6.8, -1.26, 37.63], [-3.04, -1.92, 36.88], [-5.21, -0.48, 36.93], [-7.25, -2.03, 35.95], [-5.07, -3.46, 35.93], [-6.82, -3.61, 35.16], [-6.34, 3.19, 35.2], [-4.5, -1.35, 34.56], [-6.72, 0.06, 34.57], [-6.8, 2.48, 33.51], [-6.5, -2.84, 33.47], [-8.45, -3.17, 32.57], [-4.98, -1.86, 32.89], [-5.91, -0.6, 32.05], [-3.46, -1.42, 32.01], [-1.61, 0.53, 50.62], [-4.34, 0.87, 50.64], [-5.85, 0.99, 49.71], [-2.87, 1.43, 49.82], [-3.52, 3.01, 49.14], [-9.42, -3.33, 49.05], [-2.94, 0.98, 48.06], [-5.49, 1.56, 48.02], [-2.5, -0.66, 47.35], [-3.9, 2.36, 47.35], [-4.93, 3.64, 46.58], [-2.33, 3.09, 46.62], [-4.34, 1.56, 45.66], [-2.2, 0.13, 45.66], [-3.94, -0.08, 44.92], [-0.59, 0.91, 44.92], [-1.61, 2.23, 44.18], [-3.77, 3.67, 44.19], [-1.0, 0.17, 43.24], [-3.63, 0.7, 43.22], [-5.37, 0.51, 42.49], [-2.02, 1.49, 42.49], [-3.04, 2.82, 41.75], [-9.02, -3.61, 41.76], [-2.43, 0.76, 40.8], [-5.06, 1.29, 40.79], [-2.02, -0.87, 40.06], [-3.45, 2.08, 40.06], [-4.47, 3.41, 39.31], [-1.85, 2.88, 39.33], [-3.86, 1.35, 38.37], [-1.71, -0.09, 38.36], [-3.45, -0.28, 37.63], [-4.88, 2.67, 37.63], [-1.12, 2.01, 36.87], [-3.29, 3.45, 36.89], [-5.33, 1.9, 35.99], [-3.14, 0.49, 35.96], [-4.9, 0.29, 35.27], [-1.53, 1.24, 35.18], [-2.58, 2.55, 34.51], [-4.76, 3.95, 34.44], [-2.02, 0.43, 33.47], [-4.66, 1.03, 33.62], [-6.55, 0.78, 32.91], [-3.1, 1.79, 32.94], [-4.11, 2.88, 32.02], [-1.63, 2.55, 31.92]], "largest_force_eV_per_A": 0.163}, "notes_on_the_results": {"warnings": ["The joined cell has rearranged, moving an atom of S in AgGaS₂ by 1.3 Å, and another search could end elsewhere."]}, "run_times": ["structure search with the learned potential PET-MAD and D3 (224 atoms): 1,161 s on 16 vCPUs (AMD EPYC).", "r²SCAN+rVV10 potentials and edges of a bulk crystal in our DFT code, 2 runs (6 to 8 atoms): 4 to 6 s each on 16 vCPUs (AMD EPYC).", "HSE06 band edges of a bulk crystal in our DFT code, 2 runs (6 to 8 atoms): 5 to 11 s each on 16 vCPUs (AMD EPYC).", "r²SCAN+rVV10 relaxation of a slab in our DFT code, 6 runs (80 to 224 atoms): 46 to 3,546 s each on 16 vCPUs (AMD EPYC).", "r²SCAN+rVV10 single point of a slab in our DFT code, 5 runs (80 to 224 atoms): 31 to 552 s each on 16 vCPUs (AMD EPYC, Intel Xeon)."]}